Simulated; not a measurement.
{"formula": "Sr2AgO2F", "space_group": "R-3m", "property": "elastic stiffness", "method": {"name": "r²SCAN, from the stresses under strains of about 1% with the atoms relaxed, at 0 K", "program": "dft", "known_error": "In our tests of r²SCAN on semiconductors and insulators without moments, the bulk modulus was typically 6% from the measured one (167 crystals), and the shear modulus 4%, mostly too high (57)."}, "notes": ["The constants are the independent ones, in Voigt's notation, with x along a and y in the plane of a and b.", "The first three moduli are a polycrystal's, as Hill's means of Reuss's and Voigt's bounds, and they give the sound speeds and the Debye temperature. The hydrostatic bulk modulus is a single crystal's, in the limit of zero pressure. The minimum conductivity is Cahill's estimate of what vibrations alone would carry in the same solid fully disordered, at high temperature, and isn't the crystal's.", "An elastically stable crystal can still have unstable vibrations.", "The remaining notes are on the crystal's structure and ground state.", "r²SCAN puts Cu's and Ag's filled d levels too high, so such a compound's gap is typically 0.8 to 1.5 eV too narrow, and can close."], "values": {"bulk_modulus_GPa": 60.0, "shear_modulus_GPa": 15.5, "young_modulus_GPa": 42.8, "poisson_ratio": 0.38, "elastically_stable": true, "elastic_constants_GPa": {"C11": 90.6, "C12": 59.3, "C13": 44.6, "C33": 71.6, "C44": 14.0, "C14": -0.9}, "density_g_per_cm3": 4.81, "hydrostatic_bulk_modulus_GPa": 58.9, "bulk_modulus_bounds_GPa": [58.9, 61.1], "shear_modulus_bounds_GPa": [15.3, 15.7], "universal_anisotropy_index": 0.16, "bulk_over_shear_modulus": 3.87, "young_moduli_along_x_y_z_GPa": [46.9, 46.9, 45.1], "linear_compressibilities_along_x_y_z_per_TPa": [4.0, 4.0, 8.99], "longitudinal_sound_speed_km_per_s": 4.1, "transverse_sound_speed_km_per_s": 1.8, "mean_sound_speed_km_per_s": 2.03, "debye_temperature_K": 225, "minimum_lattice_thermal_conductivity_W_per_m_K": 0.6}, "structure": {"cell": {"a": 3.905, "c": 26.203}, "sites": [["Ag", "3a", 0, 0, 0], ["Sr", "6c", 0, 0, 0.2283], ["O", "6c", 0, 0, 0.0778], ["F", "3b", 0, 0, 0.5]], "relaxed_in": "r²SCAN", "starting_structure": "a guess, made by putting other elements into a structure that a learned potential had relaxed, and scaling its cell"}, "ground_state": {"method": "r²SCAN", "program": "dft", "energy_above_hull_meV_per_atom": 84, "magnetic_order": "none"}, "run_times": {"this_property": ["r²SCAN relaxation in a fixed cell for the elastic constants, 5 runs (6 atoms, 200 k-points): from 8 s (2 steps) to 21 s (4 steps) on 4 vCPUs (AMD EPYC), summing to 88 s."]}}